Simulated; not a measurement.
{"title": "Diffusion of Li through NiSi, as an interstitial", "series": ["Guests in NiSi, between the sites", "Li in silicides, between the sites"], "method": "Plane-wave PAW DFT in our DFT code, in a neutral periodic cell of the ideal crystal, of fixed size, at 0 K, with no zero-point energy or spin–orbit coupling. The learned potential PET-MAD-S 1.6 proposed starting structures, and gives none of the values. r²SCAN relaxed them with quicker settings: a 2×2×2 k-mesh, a smearing of 0.2 eV, coarser grids, larger cores for a host's late metals, and plane waves that fade out around 390 eV. r²SCAN's energies are single points at those structures, on a 6×6×6 mesh (interpolated from a coarser one) with that cutoff at 510 eV and a search for lower electronic and magnetic states, and are extrapolated from a smearing of 0.1 eV to none. PBEsol, RPBE and optB86b-vdW gave single points on the coarse mesh, with spin only where r²SCAN has moments and with those structures stretched to each one's own lattice, and take r²SCAN's correction for the mesh.", "search": "The potential found 12 forms and tried 52 paths between them. r²SCAN then made 18 relaxations, screened the saddles that could matter by single points, and made 4 climbing-image elastic bands, from bent starts. No saddle's vibrations were calculated. The search lets the guest push out a host atom that stays near, but adds no other defect to the ideal crystal. This is diffusion through the perfect lattice, while in a real film grain boundaries are often much faster.", "definitions": "The migration barrier is the highest saddle of the lowest path found on which the guest can travel without end, over the defect's lowest form. The highest saddle over the guest's own element is the solution energy plus the barrier. The guest comes from body-centred cubic Li. A relaxation volume is by how much the defect would swell the crystal at a fixed shape (which the bulk modulus also assumes), and directions are on the conventional cell's three axes.", "known_errors": "Interstitials' barriers in compounds haven't been checked against measurements. In tests, a final mesh 1.6 times as dense moved 9 barriers by 0.01 eV on average (0.4% of their size, and 0.03 eV at most), and 21 vacancies' formation energies by 0.03 eV on average (1.4% of their size, and 0.13 eV at most). Cells of twice the size moved 14 barriers by 0.09 eV on average (3.0% of their size, and 0.39 eV at most), and 12 vacancies' formation energies by 0.07 eV on average (2.3% of their size, and 0.29 eV at most). VASP in our DFT code's place moved 7 barriers by 0.01 eV on average (0.3% of their size, and 0.02 eV at most), and 4 vacancies' formation energies by 0.01 eV on average (0.3% of their size, and 0.02 eV at most). The search can miss a lower path or form. Of 53 routes that a test searched again, twice as hard and with other potentials, 4 ended with a saddle or a resting form over 0.1 eV lower, and 2 with one that much higher, by up to 23% of the barrier. ", "host": {"name": "NiSi", "structure": "MnP type", "space_group": "Pnma (62)", "r²SCAN lattice constants, Å": [5.113, 3.343, 5.57], "r²SCAN bulk modulus, GPa": 182, "supercell": "96 sites, at least 11.14 Å from their images", "formation energy, eV per atom": {"r²SCAN": -0.47, "PBEsol": -0.59, "RPBE": -0.46, "optB86b-vdW": -0.49}, "r²SCAN mean Bader charges, e": {"Ni": -0.53, "Si": 0.53}, "r²SCAN chemical potentials, in eV from the pure elements'": {"Ni-rich": {"Ni": 0.0, "Si": -0.95}, "Si-rich": {"Ni": -0.95, "Si": 0.0}}}, "values": {"migration barrier, eV": {"r²SCAN": 1.24, "PBEsol": 1.36, "RPBE": 1.15, "optB86b-vdW": 1.3}, "solution energy, eV": {"r²SCAN": 1.62, "PBEsol": 1.54, "RPBE": 1.5, "optB86b-vdW": 1.48}, "highest saddle over the guest's own element, eV": {"r²SCAN": 2.85, "PBEsol": 2.9, "RPBE": 2.65, "optB86b-vdW": 2.78}, "directions": "That barrier is for travel along [0 1 0] or any equivalent.", "migration barrier within the (1 0 0) plane or any equivalent, eV": {"r²SCAN": 1.3, "PBEsol": 1.53, "RPBE": 1.15, "optB86b-vdW": 1.35}, "migration barrier in all three dimensions, eV": {"r²SCAN": 1.45, "PBEsol": 1.53, "RPBE": 1.36, "optB86b-vdW": 1.52}, "agreement": "r²SCAN, PBEsol, RPBE and optB86b-vdW put the migration barrier from 1.15 to 1.36 eV, a spread of 17% of r²SCAN's value."}, "rates": {"about": "Each is log₁₀ of a rate in s⁻¹, as ν exp(−E/kT) with that functional's energy. ν is 7.9 THz, the frequency in a sine-shaped well of the limiting hop's r²SCAN height, length and mass. That leaves out the entropy and the number of equivalent hops, which can add two or more decades, and an error of 0.1 eV is 0.75 decades at 400 °C.", "one interstitial's passages over the highest saddle": {"100 °C": {"r²SCAN": -3.8, "PBEsol": -5.5, "RPBE": -2.6, "optB86b-vdW": -4.7}, "400 °C": {"r²SCAN": 3.6, "PBEsol": 2.7, "RPBE": 4.3, "optB86b-vdW": 3.1}, "800 °C": {"r²SCAN": 7.1, "PBEsol": 6.5, "RPBE": 7.5, "optB86b-vdW": 6.8}}}, "the lowest form, in r²SCAN": {"form": "The guest lies off the sites, 1.89 Å from the nearest.", "guest's nearest atoms' distances, Å": {"Si": [2.13, 2.15, 2.15, 2.22], "Ni": [2.16, 2.3, 2.3, 2.34, 2.34, 2.48]}, "guest's Bader charge, e": 0.77, "guest's Bader volume, Å³": 2.2, "guest's moment, μB": 0.0, "relaxation volume, Å³": 9.5, "atoms around the guest (x y z from it, Å)": "Si 0.60 0.00 2.04; Si -0.20 -1.84 -1.08; Si -0.19 1.85 -1.08; Ni 1.42 0.00 -1.63; Si -2.22 0.00 0.00; Ni 1.46 1.69 0.57; Ni 1.45 -1.69 0.57; Ni -1.10 -1.66 1.22; Ni -1.10 1.66 1.22; Ni -1.15 0.00 -2.20; Si 3.04 0.00 -0.04"}, "the highest saddle, in r²SCAN": {"on a hop in which": "the guest moves 1.8 Å and an atom of Si moves 1.62 Å", "guest's nearest atoms' distances, Å": {"Ni": [2.14, 2.18, 2.35, 2.43], "Si": [2.2, 2.29, 2.58]}, "guest's Bader charge, e": 0.81, "guest's Bader volume, Å³": 2.6, "guest's moment, μB": 0.0, "relaxation volume, Å³": 13.6, "atoms around the guest (x y z from it, Å)": "Ni 0.97 0.60 -1.81; Ni -1.80 0.62 -1.07; Si -0.39 0.62 2.07; Si 1.96 -1.09 -0.44; Ni -1.65 -1.12 1.23; Ni 0.98 -1.18 1.89; Si -0.71 -1.03 -2.26; Si 0.01 -2.73 0.54; Si 1.76 2.21 -0.37; Ni -1.61 2.32 1.18; Ni 0.97 2.38 1.87; Si -0.68 2.24 -2.20; Ni -1.68 -2.68 -0.96; Ni 0.89 -2.74 -1.66; Si -3.29 -1.06 -0.36"}, "path": {"about": "Energies here are r²SCAN's with the quicker settings, over form A, which is the lowest with the final ones. These hops can be repeated without end, and each round advances the guest by 3.34 Å along [0 1 0] on average.", "forms": {"A": {"energy, eV": 0.0, "form": "The guest lies off the sites, 1.89 Å from the nearest."}, "B": {"energy, eV": 1.13, "form": "The guest is on a site of Si, 0.43 Å from its centre. An atom of Si lies off the sites, 2.16 Å from the guest."}}, "hops": [{"from": "A", "to": "B", "in which": "the guest moves 1.8 Å and an atom of Si moves 1.62 Å", "top, eV": 1.23}, {"from": "B", "to": "A", "in which": "the guest moves 1.8 Å and an atom of Si moves 1.62 Å", "top, eV": 1.23}]}, "run_times": ["r²SCAN relaxation of the perfect supercell, in our DFT code (96 atoms): 26 s on 16 vCPUs (AMD EPYC).", "r²SCAN single points at the full cutoff, on the fine mesh with a search for lower electronic states, and on the coarse mesh, in our DFT code, 5 runs (96 to 97 atoms): 900 to 1,009 s each on 16 vCPUs (AMD EPYC, Intel Xeon).", "single points in PBEsol, RPBE, optB86b-vdW, in our DFT code, 2 runs (96 to 97 atoms): 66 to 796 s each on 8 vCPUs (AMD EPYC, Intel Xeon).", "relaxations of a reference crystal or molecule in each functional, in our DFT code, 8 runs (1 to 8 atoms): 4 to 66 s each on 8 vCPUs (AMD EPYC).", "a search for forms and paths with the learned potential PET-MAD-S 1.6, which only proposes structures (97 atoms): 759 s on 8 vCPUs (AMD EPYC).", "a stretch of the search for the lowest path, which is many r²SCAN relaxations and elastic bands, in our DFT code (97 atoms): 1,547 s on 16 vCPUs (AMD EPYC)."]}